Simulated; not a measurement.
{"property": "nucleation of a metal on a surface: a small cluster, flat against heaped", "metal": "Bi", "atoms": 2, "substrate": "W(110), with half a layer of O in threefold hollows (2×1)", "series": ["Bi clusters on W(110), with half a layer of O in threefold hollows (2×1), by the number of atoms", "Clusters of 2 atoms on W(110), with half a layer of O in threefold hollows (2×1), by the metal", "Clusters of 2 Bi atoms, by the substrate"], "slab": "The slab was cut from the bulk crystal, with 4 atomic layers. The lowest 2 are held at the bulk's places. Its cell has 72 atoms.", "method": "Plane-wave PAW DFT, with a dipole correction, a 3×3 k-mesh and 0.15 eV of Gaussian smearing, from which the energies are extrapolated to none. r²SCAN+rVV10 (cutoff 570 eV) chose the structures. RPBE (510 eV) and PBEsol (510 eV) relaxed those again wherever they give a value, with no wider search. All are on r²SCAN+rVV10's lattice. In the DFT code each final energy had a search for lower electronic states with collinear spins, which doesn't try every magnetic order. There is no spin–orbit, zero-point or thermal term, and no vibrations were calculated. The free atom is in each method's lowest state, which needn't be the real atom's.", "search": "The learned potentials PET-MAD-S v1.6.0 and PET-OMat-S v1.0.0 (with D3) and a third one relaxed 350 random, grown and altered starts, and any that split or came within 4.3 Å of its periodic image was dropped. r²SCAN+rVV10 at 450 eV on a 2×2 k-mesh shifted off Γ began to relax 6 of their low structures, and went on with 5, of which 3 had the full settings. A potential also chose some of the relaxations' steps, but every structure here ends on DFT's own forces (at most 0.06 eV/Å, or 0.08 in the other relaxed methods).", "definitions": "A cluster is heaped if an atom sits on top of others, or stands over 1.2 Å above one and clearly further from the slab, so an upright one counts. Any other is called flat, and can be tilted, puckered or even three-dimensional. Either may be a saddle. One under which a bond of the slab has parted counts apart, as reacted. Reactions, alloying and defects weren't searched for. But for their difference, the energies are of the lower of flat and heaped, and a positive binding is a gain.", "known_errors": "This method missed our own marks against measurements. In r²SCAN+rVV10, dimers' binding on metals had a median error of 47% (0.09 eV; always guessing the measured median gives 34%), too strong in 6 of 14, with the right sign in 10 of 11 changes over 0.1 eV. Lone atoms' binding, nearly all on metals, had a median error of 26% (0.53 eV; always guessing the measured median gives 15%), too strong in 21 of 26, with the right sign in 48 of 62 changes over 0.1 eV. Whether the flat cluster of six is the lower gave the observed wetting in 50 of 59 pairs, and wrongly said 'wets' in 9 and 'does not wet' in 0, while guessing that metals alone are wetted gets 50. No nitride, silica or passivated face was among these. A search of twice the effort from another seed, on 25 random pairs of this sort, ended over 0.1 eV lower for 8 of 129 structures and as much higher for 1 (by at most 1.2 eV, or 11% of that one's binding against free atoms). It found 6 forms that the first hadn't, and missed 3. With a denser mesh (and a metal one layer thicker) or a wider sheet, the binding per atom of 12 clusters of four against free atoms moved by at most 0.09 eV (2%). Heaped less flat moved by at most 0.11 eV (10% of its mean size), but for one case whose new search missed the lowest heap, by 2.0 eV.", "energies_eV": {"binding per atom, against lone adatoms": {"r²SCAN+rVV10": -0.04, "RPBE": -0.03, "PBEsol": -0.03}, "binding of the last atom, against a lone adatom": {"r²SCAN+rVV10": -0.07, "RPBE": -0.06, "PBEsol": -0.05}, "binding per atom, against free atoms": {"r²SCAN+rVV10": 2.97, "RPBE": 2.3, "PBEsol": 3.32}}, "agreement_on_the_sign": {"binding per atom, against lone adatoms": "too close to tell, as a value is within 0.04 eV of zero"}, "forms_not_found": {"heaped": "Of the heaped structures that r²SCAN+rVV10 followed, 3 became flat."}, "structures_in_r²SCAN+rVV10": {"surface_cell_ang": [[10.95, 0.0], [-3.65, 10.32]], "flat": {"shape": "a line", "raised_atoms": 0, "distances_between_neighbours_ang": [3.05], "each_atom's_nearest_in_the_slab_ang": ["W 2.83, W 2.94, W 3.08, O 3.11, O 3.22", "W 2.91, W 2.93, W 2.96, O 3.06, O 3.29"], "heights_over_the_clean_slab's_highest_atom_but_H_ang": [1.34, 1.28], "largest_move_of_a_slab_atom_but_H_ang": 0.2, "bader_charge_e": 0.15, "atoms'_Hirshfeld_moments_muB": [0.0, 0.0], "moment_of_the_cell_muB": 0.0, "work_function_eV": 4.72, "binding_within_the_cluster_lifted_off_and_frozen_eV": 1.82, "binding_of_that_frozen_cluster_to_the_slab_eV": 4.12, "distance_to_its_periodic_image_ang": 7.9, "atoms_from_its_middle_ang": ["Bi 0.56 -1.42 0.03", "Bi -0.56 1.42 -0.03"], "nearest_slab_atoms_ang": ["W 1.80 -2.12 -2.42", "W -1.82 0.34 -2.42", "W 0.88 0.45 -2.40", "W -0.88 -2.24 -2.40", "W -0.03 3.03 -2.46", "O -3.34 1.30 -1.32", "O 3.37 -1.30 -1.29", "O -2.39 -1.35 -1.28", "O 2.49 1.32 -1.28"]}}, "lone_adatom": {"binding_against_the_free_atom_eV": {"r²SCAN+rVV10": 3.01, "RPBE": 2.33, "PBEsol": 3.34}, "in_r²SCAN+rVV10": {"each_atom's_nearest_in_the_slab_ang": ["W 2.81, W 2.89, W 2.94, O 2.99"], "heights_over_the_clean_slab's_highest_atom_but_H_ang": [1.17], "largest_move_of_a_slab_atom_but_H_ang": 0.17, "bader_charge_e": 0.08, "atoms'_Hirshfeld_moments_muB": [0.0], "moment_of_the_cell_muB": 0.0, "work_function_eV": 4.89}}, "free_atom's_unpaired_electrons": {"r²SCAN+rVV10": 3.0, "RPBE": 3.0, "PBEsol": 3.0}, "clean_slab_in_r²SCAN+rVV10": {"work_function_eV": 5.13}, "run_times": ["relaxations with a learned potential, and not DFT, 4 runs (73 to 74 atoms): 2 to 8 s each on one shared H100.", "search for a cluster's structures on the learned potential PET-MAD-S v1.6.0, 2 runs (73 to 74 atoms): 78 to 160 s each on 8 vCPUs (Intel Xeon).", "search for a cluster's structures on the learned potential PET-OMat-S v1.0.0, 2 runs (73 to 74 atoms): 66 to 168 s each on 8 vCPUs (Intel Xeon).", "r²SCAN+rVV10 points of a first look at a cluster, in the DFT code, 2 runs (73 to 74 atoms): 10 to 13 s each on one H100.", "r²SCAN+rVV10 points of a first look at a cluster (first steps chosen on PET-MAD-S v1.6.0, corrected to them), in the DFT code, 4 runs (73 to 74 atoms): 18 to 23 s each on one H100.", "r²SCAN+rVV10 points of a first look at a cluster (first steps chosen on PET-OMat-S v1.0.0, corrected to them), in the DFT code, 3 runs (73 to 74 atoms): 17 to 18 s each on one H100.", "r²SCAN+rVV10 points that relax a cluster (first steps chosen on PET-OMat-S v1.0.0, corrected to them), in the DFT code, 2 runs (74 atoms): 22 to 52 s each on one H100.", "r²SCAN+rVV10 points that relax a cluster, with the search for lower states (first steps chosen on PET-OMat-S v1.0.0, corrected to them), in the DFT code (74 atoms): 55 s on one H100.", "r²SCAN+rVV10 points that relax a cluster, with the search for lower states (first steps chosen on PET-MAD-S v1.6.0, corrected to them), in the DFT code, 2 runs (74 atoms): 84 to 115 s each on one H100.", "RPBE points that relax a cluster, with the search for lower states (first steps chosen on PET-MAD-S v1.6.0, corrected to them), in the DFT code (74 atoms): 34 s on one H100.", "PBEsol points that relax a cluster, with the search for lower states (first steps chosen on PET-MAD-S v1.6.0, corrected to them), in the DFT code (74 atoms): 31 s on one H100.", "r²SCAN+rVV10 single points of a cluster lifted off its slab, with the search for lower states, in the DFT code (2 atoms): 10 s on one H100.", "r²SCAN+rVV10 relaxation of a clean slab (72 atoms): 1,632 s on 16 vCPUs (Intel Xeon).", "test of whether clusters break a slab's bonds, on the learned potential PET-MAD-S v1.6.0 (76 atoms): 83 s on 4 vCPUs (AMD EPYC).", "test of whether clusters break a slab's bonds, on the learned potential PET-OMat-S v1.0.0 (76 atoms): 66 s on 4 vCPUs (AMD EPYC).", "drawing of a cluster's random starts, 14 runs (73 to 78 atoms): 3 to 6 s each on 4 vCPUs (AMD EPYC, Intel Xeon).", "r²SCAN+rVV10 points that relax a cluster, with the search for lower states, in the DFT code (73 atoms): 52 s on one H100.", "RPBE relaxation of a clean slab, 2 runs (72 atoms): 111 to 597 s each on 16 vCPUs (Intel Xeon).", "RPBE points that relax a cluster, with the search for lower states, in the DFT code (73 atoms): 30 s on one H100.", "PBEsol relaxation of a clean slab, 2 runs (72 atoms): 80 to 734 s each on 16 vCPUs (AMD EPYC, Intel Xeon).", "PBEsol points that relax a cluster, with the search for lower states, in the DFT code (73 atoms): 23 s on one H100.", "r²SCAN+rVV10 single point of a clean slab, with the search for lower states, in the DFT code (72 atoms): 975 s on 16 vCPUs (AMD EPYC).", "r²SCAN+rVV10 states of a free atom in the DFT code (1 atoms): 66 s on 8 vCPUs (AMD EPYC).", "RPBE single point of a clean slab, with the search for lower states, in the DFT code (72 atoms): 310 s on 16 vCPUs (AMD EPYC).", "RPBE states of a free atom in the DFT code (1 atoms): 24 s on 8 vCPUs (AMD EPYC).", "PBEsol single point of a clean slab, with the search for lower states, in the DFT code (72 atoms): 642 s on 16 vCPUs (AMD EPYC).", "PBEsol states of a free atom in the DFT code (1 atoms): 16 s on 8 vCPUs (AMD EPYC)."]}